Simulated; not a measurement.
{"series": "Reactions with SiH3 in the gas: abstraction, at a precursor's Cl", "what_changes": "the precursor, which may be a fragment of one or the product of its earlier exchanges, and may never have been made", "about": "These values are gathered from the members' own records, and the series may have further members that aren't given here. A pair of members is compared in the methods that have both. The methods disagree on it if two put it in opposite orders, each by more than any stated margin, and it's otherwise too close to tell if one is within that margin. Signs are counted likewise. A percentage is null where the mean size is within the margin. Agreement between methods doesn't show that they're right.", "quantities": [{"quantity": "the reaction's enthalpy at 298 K, in kJ/mol", "methods_and_checks": ["Single points in def2-TZVPD in PySCF, on ωB97X-D3(BJ) structures (or in a few cases ωB97X-V's) that the learned potential OrbMol-v2 proposed, with harmonic thermal terms. Each is one reaction of free molecules in the gas, which was listed by rule, and the pair may react faster in another way. Against measurements on small molecules, ωB97M-V missed three of our five marks. Its reaction enthalpies are off by 7 kJ/mol on average (8%) in 27 cases with no transition metal, which passed, and by 20 (24%) in 14 with one, which missed. Its 16 rates of abstraction are off threefold on average, which passed. Its 12 other rates are off twentyfold, and their changes between like cases by 106%, which missed. The worst are its only two of transition metals: Ti(NMe2)4 with NH3 is ten million times too slow, for no known reason, and Fe(CO)4 with H2, which changes spin, 20,000 times too fast. Its 20 activation energies are off by 7 kJ/mol (42%), which missed. In that order CCSD(T), which lacks that Ti case, is off by 6%, 16%, elevenfold, eightfold and 21%. Four more cases have no calculated rate. Nearly all the rates are of silanes and germanes, and none is of Mo, W, Ru, Rh or Ir, nor of an exchange between centres, a silylation, an addition to an oxo or a transfer of O."], "members": [{"member": "Al(CH3)2Cl + SiH3 → Al(CH3)2 + SiH3Cl", "ωB97M-V": 62.1, "PW6B95-D3(BJ)": 55.6, "PBE0-D3(BJ)": 56.0, "r²SCAN-D4": 63.0}, {"member": "AlCl3 + SiH3 → AlCl2 + SiH3Cl", "ωB97M-V": 27.7, "PW6B95-D3(BJ)": 21.7, "PBE0-D3(BJ)": 23.6, "r²SCAN-D4": 30.6}, {"member": "BCl3 + SiH3 → BCl2 + SiH3Cl", "ωB97M-V": 43.3, "PW6B95-D3(BJ)": 39.3, "PBE0-D3(BJ)": 43.3, "r²SCAN-D4": 38.4}, {"member": "Co(tmeda)Cl2 + SiH3 → Co(tmeda)Cl + SiH3Cl (tmeda is tetramethylethylenediamine, C6H16N2) (Co(tmeda)Cl2 as a quartet) (Co(tmeda)Cl as a triplet)", "note": "Its own record has doubts.", "ωB97M-V": -51.9, "PW6B95-D3(BJ)": -43.0, "PBE0-D3(BJ)": -30.5, "r²SCAN-D4": -38.1}, {"member": "CoCl2 + SiH3 → CoCl + SiH3Cl (CoCl2 as a quartet) (CoCl as a triplet)", "note": "Its own record has doubts.", "ωB97M-V": -70.3, "PW6B95-D3(BJ)": -59.8, "PBE0-D3(BJ)": -46.2, "r²SCAN-D4": -33.0}, {"member": "CrO2Cl2 + SiH3 → CrO2Cl + SiH3Cl", "note": "Its own record has doubts.", "ωB97M-V": -200.3, "PW6B95-D3(BJ)": -181.1, "PBE0-D3(BJ)": -167.5, "r²SCAN-D4": -115.6}, {"member": "CuCl + SiH3 → Cu + SiH3Cl", "note": "Its own record has doubts.", "ωB97M-V": -90.9, "PW6B95-D3(BJ)": -99.1, "PBE0-D3(BJ)": -94.3, "r²SCAN-D4": -79.8}, {"member": "GeCl2 + SiH3 → GeCl + SiH3Cl", "note": "Its own record has doubts.", "ωB97M-V": -56.0, "PW6B95-D3(BJ)": -44.7, "PBE0-D3(BJ)": -41.3, "r²SCAN-D4": -34.6}, {"member": "GeCl4 + SiH3 → GeCl3 + SiH3Cl", "ωB97M-V": -80.8, "PW6B95-D3(BJ)": -81.8, "PBE0-D3(BJ)": -71.6, "r²SCAN-D4": -72.0}, {"member": "HfCl4 + SiH3 → HfCl3 + SiH3Cl", "note": "Its own record has doubts.", "ωB97M-V": 36.0, "PW6B95-D3(BJ)": 44.1, "PBE0-D3(BJ)": 47.4, "r²SCAN-D4": 54.3}, {"member": "InCl3 + SiH3 → InCl2 + SiH3Cl", "note": "Its own record has doubts.", "ωB97M-V": -101.3, "PW6B95-D3(BJ)": -104.2, "PBE0-D3(BJ)": -96.5, "r²SCAN-D4": -94.8}, {"member": "IrCl(CO)3 + SiH3 → Ir(CO)3 + SiH3Cl", "note": "Its own record has doubts.", "ωB97M-V": -70.5, "PW6B95-D3(BJ)": -71.5, "PBE0-D3(BJ)": -67.3, "r²SCAN-D4": -66.3}, {"member": "IrCl3 + SiH3 → IrCl2 + SiH3Cl (IrCl3 as a triplet) (IrCl2 as a quartet)", "note": "Its own record has doubts.", "ωB97M-V": -238.8, "PW6B95-D3(BJ)": -210.6, "PBE0-D3(BJ)": -201.2, "r²SCAN-D4": -184.6}, {"member": "Mo((CH3)3CN)2Cl2 + SiH3 → Mo((CH3)3CN)2Cl + SiH3Cl", "note": "Its own record has doubts.", "ωB97M-V": -61.0, "PW6B95-D3(BJ)": -44.6, "PBE0-D3(BJ)": -35.8, "r²SCAN-D4": -21.3}, {"member": "MoCl4 + SiH3 → MoCl3 + SiH3Cl (MoCl4 as a triplet) (MoCl3 as a quartet)", "note": "Its own record has doubts.", "ωB97M-V": -140.9, "PW6B95-D3(BJ)": -115.6, "PBE0-D3(BJ)": -112.5, "r²SCAN-D4": -92.6}, {"member": "MoCl5 + SiH3 → MoCl4 + SiH3Cl (MoCl4 as a triplet)", "ωB97M-V": -302.8, "PW6B95-D3(BJ)": -274.6, "PBE0-D3(BJ)": -268.0, "r²SCAN-D4": -241.4}, {"member": "MoCp2Cl2 + SiH3 → MoCp2Cl + SiH3Cl (Cp is cyclopentadienyl, C5H5)", "ωB97M-V": -180.7, "PW6B95-D3(BJ)": -166.5, "PBE0-D3(BJ)": -163.8, "r²SCAN-D4": -152.9}, {"member": "MoO2Cl2 + SiH3 → MoO2Cl + SiH3Cl", "note": "Its own record has doubts.", "ωB97M-V": -62.0, "PW6B95-D3(BJ)": -44.9, "PBE0-D3(BJ)": -35.2, "r²SCAN-D4": -14.9}, {"member": "MoOCl3 + SiH3 → MoOCl2 + SiH3Cl (MoOCl2 as a triplet)", "ωB97M-V": -149.1, "PW6B95-D3(BJ)": -126.9, "PBE0-D3(BJ)": -120.7, "r²SCAN-D4": -97.8}, {"member": "MoOCl4 + SiH3 → MoOCl3 + SiH3Cl", "note": "Its own record has doubts.", "ωB97M-V": -282.9, "PW6B95-D3(BJ)": -255.0, "PBE0-D3(BJ)": -245.5, "r²SCAN-D4": -211.9}, {"member": "Nb(CH3)3Cl2 + SiH3 → Nb(CH3)3Cl + SiH3Cl", "ωB97M-V": -97.3, "PW6B95-D3(BJ)": -79.5, "PBE0-D3(BJ)": -75.0, "r²SCAN-D4": -52.4}, {"member": "NbCl5 + SiH3 → NbCl4 + SiH3Cl", "note": "Its own record has doubts.", "ωB97M-V": -197.9, "PW6B95-D3(BJ)": -172.7, "PBE0-D3(BJ)": -165.7, "r²SCAN-D4": -137.5}, {"member": "Ni(tmeda)Cl2 + SiH3 → Ni(tmeda)Cl + SiH3Cl (tmeda is tetramethylethylenediamine, C6H16N2) (Ni(tmeda)Cl2 as a triplet)", "note": "Its own record has doubts.", "ωB97M-V": -110.3, "PW6B95-D3(BJ)": -108.6, "PBE0-D3(BJ)": -94.3, "r²SCAN-D4": -78.6}, {"member": "NiCl2 + SiH3 → NiCl + SiH3Cl (NiCl2 as a triplet)", "ωB97M-V": -114.7, "PW6B95-D3(BJ)": -103.3, "PBE0-D3(BJ)": -87.0, "r²SCAN-D4": -42.0}, {"member": "PtCl2(CO)2 + SiH3 → PtCl(CO)2 + SiH3Cl", "note": "Its own record has doubts.", "ωB97M-V": -141.8, "PW6B95-D3(BJ)": -135.6, "PBE0-D3(BJ)": -126.7, "r²SCAN-D4": -119.8}, {"member": "ReCl5 + SiH3 → ReCl4 + SiH3Cl (ReCl5 as a triplet) (ReCl4 as a quartet)", "note": "Its own record has doubts.", "ωB97M-V": -213.2, "PW6B95-D3(BJ)": -188.4, "PBE0-D3(BJ)": -182.0, "r²SCAN-D4": -164.3}, {"member": "RhCl(CO)2 + SiH3 → Rh(CO)2 + SiH3Cl", "note": "Its own record has doubts.", "ωB97M-V": -109.8, "PW6B95-D3(BJ)": -102.9, "PBE0-D3(BJ)": -83.9, "r²SCAN-D4": -46.7}, {"member": "RhCl(PF3)2 + SiH3 → Rh(PF3)2 + SiH3Cl", "note": "Its own record has doubts.", "ωB97M-V": -108.9, "PW6B95-D3(BJ)": -104.1, "PBE0-D3(BJ)": -93.7, "r²SCAN-D4": -70.7}, {"member": "RhCl3 + SiH3 → RhCl2 + SiH3Cl (RhCl2 as a quartet)", "note": "Its own record has doubts.", "ωB97M-V": -275.1, "PW6B95-D3(BJ)": -257.1, "PBE0-D3(BJ)": -253.4, "r²SCAN-D4": -221.0}, {"member": "RuCl2(CO)3 + SiH3 → RuCl(CO)3 + SiH3Cl", "ωB97M-V": -177.3, "PW6B95-D3(BJ)": -165.8, "PBE0-D3(BJ)": -153.0, "r²SCAN-D4": -130.0}, {"member": "RuCl4 + SiH3 → RuCl3 + SiH3Cl (RuCl3 as a quartet)", "note": "Its own record has doubts.", "ωB97M-V": -231.8, "PW6B95-D3(BJ)": -209.4, "PBE0-D3(BJ)": -208.8, "r²SCAN-D4": -192.0}, {"member": "ScCl3 + SiH3 → ScCl2 + SiH3Cl", "note": "Its own record has doubts.", "ωB97M-V": 24.8, "PW6B95-D3(BJ)": 41.6, "PBE0-D3(BJ)": 51.1, "r²SCAN-D4": 66.6}, {"member": "ScCp2Cl + SiH3 → ScCp2 + SiH3Cl (Cp is cyclopentadienyl, C5H5)", "note": "Its own record has doubts.", "ωB97M-V": 18.8, "PW6B95-D3(BJ)": 30.1, "PBE0-D3(BJ)": 31.3, "r²SCAN-D4": 44.7}, {"member": "SiCl(CH3)3 + SiH3 → Si(CH3)3 + SiH3Cl", "ωB97M-V": 41.8, "PW6B95-D3(BJ)": 35.4, "PBE0-D3(BJ)": 37.1, "r²SCAN-D4": 39.1}, {"member": "SiCl4 + SiH3 → SiCl3 + SiH3Cl", "ωB97M-V": 2.6, "PW6B95-D3(BJ)": -4.6, "PBE0-D3(BJ)": -0.6, "r²SCAN-D4": -0.2}, {"member": "SiH2Cl2 + SiH3 → SiH2Cl + SiH3Cl", "ωB97M-V": 6.9, "PW6B95-D3(BJ)": 4.4, "PBE0-D3(BJ)": 6.2, "r²SCAN-D4": 7.4}, {"member": "SiHCl3 + SiH3 → SiHCl2 + SiH3Cl", "ωB97M-V": 6.9, "PW6B95-D3(BJ)": 1.9, "PBE0-D3(BJ)": 5.1, "r²SCAN-D4": 6.3}, {"member": "SnCl2 + SiH3 → SnCl + SiH3Cl", "note": "Its own record has doubts.", "ωB97M-V": -65.6, "PW6B95-D3(BJ)": -52.0, "PBE0-D3(BJ)": -49.6, "r²SCAN-D4": -42.4}, {"member": "SnCl4 + SiH3 → SnCl3 + SiH3Cl", "note": "Its own record has doubts.", "ωB97M-V": -114.8, "PW6B95-D3(BJ)": -117.4, "PBE0-D3(BJ)": -107.6, "r²SCAN-D4": -108.4}, {"member": "Ta(CH3)3Cl2 + SiH3 → Ta(CH3)3Cl + SiH3Cl", "note": "Its own record has doubts.", "ωB97M-V": -43.9, "PW6B95-D3(BJ)": -29.7, "PBE0-D3(BJ)": -26.9, "r²SCAN-D4": -13.2}, {"member": "TaCl5 + SiH3 → TaCl4 + SiH3Cl", "note": "Its own record has doubts.", "ωB97M-V": -120.2, "PW6B95-D3(BJ)": -100.5, "PBE0-D3(BJ)": -96.4, "r²SCAN-D4": -79.3}, {"member": "Ti(CH3)Cl3 + SiH3 → Ti(CH3)Cl2 + SiH3Cl", "note": "Its own record has doubts.", "ωB97M-V": -73.2, "PW6B95-D3(BJ)": -54.8, "PBE0-D3(BJ)": -44.7, "r²SCAN-D4": -9.8}, {"member": "Ti(N(CH3)2)2Cl2 + SiH3 → Ti(N(CH3)2)2Cl + SiH3Cl", "note": "Its own record has doubts.", "ωB97M-V": -40.6, "PW6B95-D3(BJ)": -24.4, "PBE0-D3(BJ)": -15.6, "r²SCAN-D4": 13.9}, {"member": "TiCl4 + SiH3 → TiCl3 + SiH3Cl", "ωB97M-V": -115.8, "PW6B95-D3(BJ)": -93.6, "PBE0-D3(BJ)": -82.1, "r²SCAN-D4": -43.6}, {"member": "TiCpCl3 + SiH3 → TiCpCl2 + SiH3Cl (Cp is cyclopentadienyl, C5H5)", "note": "Its own record has doubts.", "ωB97M-V": -136.2, "PW6B95-D3(BJ)": -113.9, "PBE0-D3(BJ)": -105.2, "r²SCAN-D4": -71.7}, {"member": "VCl4 + SiH3 → VCl3 + SiH3Cl (VCl3 as a triplet)", "ωB97M-V": -193.5, "PW6B95-D3(BJ)": -170.0, "PBE0-D3(BJ)": -158.8, "r²SCAN-D4": -112.5}, {"member": "VOCl3 + SiH3 → VOCl2 + SiH3Cl", "note": "Its own record has doubts.", "ωB97M-V": -173.6, "PW6B95-D3(BJ)": -151.5, "PBE0-D3(BJ)": -138.6, "r²SCAN-D4": -90.8}, {"member": "WCl5 + SiH3 → WCl4 + SiH3Cl (WCl4 as a triplet)", "note": "Its own record has doubts.", "ωB97M-V": -215.5, "PW6B95-D3(BJ)": -193.9, "PBE0-D3(BJ)": -189.4, "r²SCAN-D4": -172.6}, {"member": "WCl6 + SiH3 → WCl5 + SiH3Cl", "note": "Its own record has doubts.", "ωB97M-V": -270.7, "PW6B95-D3(BJ)": -233.9, "PBE0-D3(BJ)": -227.8, "r²SCAN-D4": -196.8}, {"member": "WO2Cl2 + SiH3 → WO2Cl + SiH3Cl", "note": "Its own record has doubts.", "ωB97M-V": -24.6, "PW6B95-D3(BJ)": -9.1, "PBE0-D3(BJ)": -2.3, "r²SCAN-D4": 10.3}, {"member": "WOCl4 + SiH3 → WOCl3 + SiH3Cl", "note": "Its own record has doubts.", "ωB97M-V": -191.6, "PW6B95-D3(BJ)": -168.5, "PBE0-D3(BJ)": -160.7, "r²SCAN-D4": -137.0}, {"member": "YCl3 + SiH3 → YCl2 + SiH3Cl", "ωB97M-V": 55.0, "PW6B95-D3(BJ)": 54.2, "PBE0-D3(BJ)": 58.6, "r²SCAN-D4": 69.4}, {"member": "ZnCl2 + SiH3 → ZnCl + SiH3Cl", "ωB97M-V": -33.6, "PW6B95-D3(BJ)": -33.6, "PBE0-D3(BJ)": -28.3, "r²SCAN-D4": -21.9}, {"member": "ZrCl4 + SiH3 → ZrCl3 + SiH3Cl", "ωB97M-V": 9.1, "PW6B95-D3(BJ)": 21.3, "PBE0-D3(BJ)": 26.3, "r²SCAN-D4": 38.1}], "agreement": {"margin": 4.0, "all methods": {"on_each_member's_sign": {"agree": 50, "disagree": 2, "too_close_to_tell": 2}, "on_each_pair's_order": {"agree": 1291, "disagree": 82, "too_close_to_tell": 58}}, "PW6B95-D3(BJ) against ωB97M-V": {"on_each_member's_sign": {"agree": 52, "disagree": 0, "too_close_to_tell": 2}, "on_each_pair's_order": {"agree": 1360, "disagree": 15, "too_close_to_tell": 56}, "mean_difference": 11.9, "mean_absolute_difference_as_percent_of_the_mean_size": 12.4, "mean_absolute_difference_in_changes_between_members_as_percent_of_their_mean_size": 11.9}, "PBE0-D3(BJ) against ωB97M-V": {"on_each_member's_sign": {"agree": 52, "disagree": 0, "too_close_to_tell": 2}, "on_each_pair's_order": {"agree": 1357, "disagree": 25, "too_close_to_tell": 49}, "mean_difference": 19.0, "mean_absolute_difference_as_percent_of_the_mean_size": 17.7, "mean_absolute_difference_in_changes_between_members_as_percent_of_their_mean_size": 13.4}, "r²SCAN-D4 against ωB97M-V": {"on_each_member's_sign": {"agree": 51, "disagree": 2, "too_close_to_tell": 1}, "on_each_pair's_order": {"agree": 1300, "disagree": 79, "too_close_to_tell": 52}, "mean_difference": 36.5, "mean_absolute_difference_as_percent_of_the_mean_size": 32.9, "mean_absolute_difference_in_changes_between_members_as_percent_of_their_mean_size": 26.6}}}, {"quantity": "the enthalpy of the fastest path's highest saddle over the free reactants at 298 K, in kJ/mol", "methods_and_checks": ["Single points in def2-TZVPD in PySCF, on ωB97X-D3(BJ) structures (or in a few cases ωB97X-V's) that the learned potential OrbMol-v2 proposed, with harmonic thermal terms. Each is one reaction of free molecules in the gas, which was listed by rule, and the pair may react faster in another way. Against measurements on small molecules, ωB97M-V missed three of our five marks. Its reaction enthalpies are off by 7 kJ/mol on average (8%) in 27 cases with no transition metal, which passed, and by 20 (24%) in 14 with one, which missed. Its 16 rates of abstraction are off threefold on average, which passed. Its 12 other rates are off twentyfold, and their changes between like cases by 106%, which missed. The worst are its only two of transition metals: Ti(NMe2)4 with NH3 is ten million times too slow, for no known reason, and Fe(CO)4 with H2, which changes spin, 20,000 times too fast. Its 20 activation energies are off by 7 kJ/mol (42%), which missed. In that order CCSD(T), which lacks that Ti case, is off by 6%, 16%, elevenfold, eightfold and 21%. Four more cases have no calculated rate. Nearly all the rates are of silanes and germanes, and none is of Mo, W, Ru, Rh or Ir, nor of an exchange between centres, a silylation, an addition to an oxo or a transfer of O."], "members": [{"member": "Al(CH3)2Cl + SiH3 → Al(CH3)2 + SiH3Cl", "ωB97M-V": 44.6, "PW6B95-D3(BJ)": 35.5, "PBE0-D3(BJ)": 32.7, "r²SCAN-D4": 39.4}, {"member": "AlCl3 + SiH3 → AlCl2 + SiH3Cl", "ωB97M-V": 26.7, "PW6B95-D3(BJ)": 10.2, "PBE0-D3(BJ)": 4.8, "r²SCAN-D4": 10.3}, {"member": "BCl3 + SiH3 → BCl2 + SiH3Cl", "ωB97M-V": 48.2, "PW6B95-D3(BJ)": 36.9, "PBE0-D3(BJ)": 34.6, "r²SCAN-D4": 32.3}, {"member": "Co(tmeda)Cl2 + SiH3 → Co(tmeda)Cl + SiH3Cl (tmeda is tetramethylethylenediamine, C6H16N2) (Co(tmeda)Cl2 as a quartet) (Co(tmeda)Cl as a triplet)", "note": "Its own record has doubts.", "ωB97M-V": -68.8, "PW6B95-D3(BJ)": -73.4, "PBE0-D3(BJ)": -62.5, "r²SCAN-D4": -86.5}, {"member": "CoCl2 + SiH3 → CoCl + SiH3Cl (CoCl2 as a quartet) (CoCl as a triplet)", "note": "Its own record has doubts.", "ωB97M-V": -132.1, "PW6B95-D3(BJ)": -135.6, "PBE0-D3(BJ)": -130.3, "r²SCAN-D4": -147.6}, {"member": "CrO2Cl2 + SiH3 → CrO2Cl + SiH3Cl", "note": "Its own record has doubts.", "ωB97M-V": -7.8, "PW6B95-D3(BJ)": -29.3, "PBE0-D3(BJ)": -26.2, "r²SCAN-D4": -26.2}, {"member": "CuCl + SiH3 → Cu + SiH3Cl", "note": "Its own record has doubts.", "ωB97M-V": -64.7, "PW6B95-D3(BJ)": -78.1, "PBE0-D3(BJ)": -76.5, "r²SCAN-D4": -92.1}, {"member": "GeCl2 + SiH3 → GeCl + SiH3Cl", "note": "Its own record has doubts.", "ωB97M-V": -39.1, "PW6B95-D3(BJ)": -46.6, "PBE0-D3(BJ)": -49.2, "r²SCAN-D4": -46.0}, {"member": "GeCl4 + SiH3 → GeCl3 + SiH3Cl", "ωB97M-V": 25.1, "PW6B95-D3(BJ)": 8.4, "PBE0-D3(BJ)": 8.2, "r²SCAN-D4": 3.9}, {"member": "HfCl4 + SiH3 → HfCl3 + SiH3Cl", "note": "Its own record has doubts.", "ωB97M-V": 20.2, "PW6B95-D3(BJ)": 27.5, "PBE0-D3(BJ)": 30.4, "r²SCAN-D4": 40.2}, {"member": "InCl3 + SiH3 → InCl2 + SiH3Cl", "note": "Its own record has doubts.", "ωB97M-V": -31.1, "PW6B95-D3(BJ)": -39.1, "PBE0-D3(BJ)": -38.2, "r²SCAN-D4": -38.0}, {"member": "IrCl(CO)3 + SiH3 → Ir(CO)3 + SiH3Cl", "note": "Its own record has doubts.", "ωB97M-V": -60.5, "PW6B95-D3(BJ)": -65.6, "PBE0-D3(BJ)": -68.1, "r²SCAN-D4": -68.5}, {"member": "IrCl3 + SiH3 → IrCl2 + SiH3Cl (IrCl3 as a triplet) (IrCl2 as a quartet)", "note": "Its own record has doubts.", "ωB97M-V": -199.3, "PBE0-D3(BJ)": -188.4, "r²SCAN-D4": -183.4}, {"member": "Mo((CH3)3CN)2Cl2 + SiH3 → Mo((CH3)3CN)2Cl + SiH3Cl", "note": "Its own record has doubts.", "ωB97M-V": -46.2, "PW6B95-D3(BJ)": -46.4, "PBE0-D3(BJ)": -41.3, "r²SCAN-D4": -29.5}, {"member": "MoCl4 + SiH3 → MoCl3 + SiH3Cl (MoCl4 as a triplet) (MoCl3 as a quartet)", "note": "Its own record has doubts.", "ωB97M-V": -54.7, "PW6B95-D3(BJ)": -50.5, "PBE0-D3(BJ)": -46.1, "r²SCAN-D4": -31.2}, {"member": "Ni(tmeda)Cl2 + SiH3 → Ni(tmeda)Cl + SiH3Cl (tmeda is tetramethylethylenediamine, C6H16N2) (Ni(tmeda)Cl2 as a triplet)", "note": "Its own record has doubts.", "ωB97M-V": -107.5, "PW6B95-D3(BJ)": -109.3, "PBE0-D3(BJ)": -97.3, "r²SCAN-D4": -101.1}, {"member": "PtCl2(CO)2 + SiH3 → PtCl(CO)2 + SiH3Cl", "note": "Its own record has doubts.", "ωB97M-V": -65.1, "PW6B95-D3(BJ)": -62.3, "PBE0-D3(BJ)": -54.6, "r²SCAN-D4": -49.2}, {"member": "RhCl(CO)2 + SiH3 → Rh(CO)2 + SiH3Cl", "note": "Its own record has doubts.", "ωB97M-V": -148.0, "PW6B95-D3(BJ)": -145.8, "PBE0-D3(BJ)": -141.1, "r²SCAN-D4": -134.1}, {"member": "RhCl(PF3)2 + SiH3 → Rh(PF3)2 + SiH3Cl", "note": "Its own record has doubts.", "ωB97M-V": -157.3, "PW6B95-D3(BJ)": -157.0, "PBE0-D3(BJ)": -153.1, "r²SCAN-D4": -142.5}, {"member": "RhCl3 + SiH3 → RhCl2 + SiH3Cl (RhCl2 as a quartet)", "note": "Its own record has doubts.", "ωB97M-V": -246.0, "PW6B95-D3(BJ)": -240.2, "PBE0-D3(BJ)": -234.7, "r²SCAN-D4": -221.4}, {"member": "RuCl4 + SiH3 → RuCl3 + SiH3Cl (RuCl3 as a quartet)", "note": "Its own record has doubts.", "ωB97M-V": -204.1, "PW6B95-D3(BJ)": -202.8, "PBE0-D3(BJ)": -207.3, "r²SCAN-D4": -208.0}, {"member": "ScCl3 + SiH3 → ScCl2 + SiH3Cl", "note": "Its own record has doubts.", "ωB97M-V": -26.4, "PW6B95-D3(BJ)": -28.7, "PBE0-D3(BJ)": -29.5, "r²SCAN-D4": -23.4}, {"member": "ScCp2Cl + SiH3 → ScCp2 + SiH3Cl (Cp is cyclopentadienyl, C5H5)", "note": "Its own record has doubts.", "ωB97M-V": -26.3, "PW6B95-D3(BJ)": -37.1, "PBE0-D3(BJ)": -33.7, "r²SCAN-D4": -27.9}, {"member": "SiCl(CH3)3 + SiH3 → Si(CH3)3 + SiH3Cl", "ωB97M-V": 93.0, "PW6B95-D3(BJ)": 78.5, "PBE0-D3(BJ)": 77.4, "r²SCAN-D4": 82.0}, {"member": "SiCl4 + SiH3 → SiCl3 + SiH3Cl", "ωB97M-V": 70.9, "PW6B95-D3(BJ)": 55.1, "PBE0-D3(BJ)": 52.5, "r²SCAN-D4": 49.7}, {"member": "SiH2Cl2 + SiH3 → SiH2Cl + SiH3Cl", "ωB97M-V": 72.5, "PW6B95-D3(BJ)": 56.5, "PBE0-D3(BJ)": 55.1, "r²SCAN-D4": 60.3}, {"member": "SiHCl3 + SiH3 → SiHCl2 + SiH3Cl", "ωB97M-V": 77.0, "PW6B95-D3(BJ)": 60.7, "PBE0-D3(BJ)": 59.1, "r²SCAN-D4": 64.5}, {"member": "SnCl2 + SiH3 → SnCl + SiH3Cl", "note": "Its own record has doubts.", "ωB97M-V": -37.7, "PW6B95-D3(BJ)": -42.9, "PBE0-D3(BJ)": -44.7, "r²SCAN-D4": -41.2}, {"member": "SnCl4 + SiH3 → SnCl3 + SiH3Cl", "note": "Its own record has doubts.", "ωB97M-V": 3.9, "PW6B95-D3(BJ)": -8.0, "PBE0-D3(BJ)": -6.2, "r²SCAN-D4": -4.6}, {"member": "Ta(CH3)3Cl2 + SiH3 → Ta(CH3)3Cl + SiH3Cl", "note": "Its own record has doubts.", "ωB97M-V": -31.5, "PW6B95-D3(BJ)": -23.2, "PBE0-D3(BJ)": -16.4, "r²SCAN-D4": 0.5}, {"member": "Ti(CH3)Cl3 + SiH3 → Ti(CH3)Cl2 + SiH3Cl", "note": "Its own record has doubts.", "ωB97M-V": -7.7, "PW6B95-D3(BJ)": -17.3, "PBE0-D3(BJ)": -15.5, "r²SCAN-D4": -8.7}, {"member": "Ti(N(CH3)2)2Cl2 + SiH3 → Ti(N(CH3)2)2Cl + SiH3Cl", "note": "Its own record has doubts.", "ωB97M-V": -1.9, "PW6B95-D3(BJ)": -8.9, "PBE0-D3(BJ)": -4.9, "r²SCAN-D4": 5.9}, {"member": "TiCpCl3 + SiH3 → TiCpCl2 + SiH3Cl (Cp is cyclopentadienyl, C5H5)", "note": "Its own record has doubts.", "ωB97M-V": 2.0, "PW6B95-D3(BJ)": -9.7, "PBE0-D3(BJ)": -10.2, "r²SCAN-D4": -10.1}, {"member": "WO2Cl2 + SiH3 → WO2Cl + SiH3Cl", "note": "Its own record has doubts.", "ωB97M-V": -20.5, "PW6B95-D3(BJ)": -21.3, "PBE0-D3(BJ)": -18.1, "r²SCAN-D4": -8.5}, {"member": "ZnCl2 + SiH3 → ZnCl + SiH3Cl", "ωB97M-V": 5.5, "PW6B95-D3(BJ)": -3.4, "PBE0-D3(BJ)": -3.0, "r²SCAN-D4": -3.0}, {"member": "ZrCl4 + SiH3 → ZrCl3 + SiH3Cl", "ωB97M-V": 11.2, "PW6B95-D3(BJ)": 4.3, "PBE0-D3(BJ)": 3.4, "r²SCAN-D4": 10.8}], "agreement": {"margin": 4.0, "all methods": {"on_each_member's_sign": {"agree": 29, "disagree": 1, "too_close_to_tell": 6}, "on_each_pair's_order": {"agree": 573, "disagree": 25, "too_close_to_tell": 32}}, "PBE0-D3(BJ) against ωB97M-V": {"on_each_member's_sign": {"agree": 31, "disagree": 0, "too_close_to_tell": 5}, "on_each_pair's_order": {"agree": 594, "disagree": 10, "too_close_to_tell": 26}, "mean_difference": -4.32, "mean_absolute_difference_as_percent_of_the_mean_size": 15.8, "mean_absolute_difference_in_changes_between_members_as_percent_of_their_mean_size": 13.5}, "r²SCAN-D4 against ωB97M-V": {"on_each_member's_sign": {"agree": 30, "disagree": 0, "too_close_to_tell": 6}, "on_each_pair's_order": {"agree": 576, "disagree": 24, "too_close_to_tell": 30}, "mean_difference": -1.37, "mean_absolute_difference_as_percent_of_the_mean_size": 20.2, "mean_absolute_difference_in_changes_between_members_as_percent_of_their_mean_size": 19.2}, "PW6B95-D3(BJ) against ωB97M-V": {"on_each_member's_sign": {"agree": 31, "disagree": 0, "too_close_to_tell": 4}, "on_each_pair's_order": {"agree": 565, "disagree": 7, "too_close_to_tell": 23}, "mean_difference": -6.42, "mean_absolute_difference_as_percent_of_the_mean_size": 13.9, "mean_absolute_difference_in_changes_between_members_as_percent_of_their_mean_size": 10.5}}}]}